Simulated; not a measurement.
{"title": "Diffusion of Mg through TiSi, as an interstitial", "series": ["Guests in TiSi, between the sites", "Mg in silicides, between the sites"], "method": "Plane-wave PAW DFT in our DFT code, in a neutral periodic cell of the ideal crystal, of fixed size, at 0 K, with no zero-point energy or spin–orbit coupling. The learned potential PET-MAD-S 1.6 proposed starting structures, and gives none of the values. r²SCAN relaxed them with quicker settings: a 2×2×2 k-mesh, a smearing of 0.2 eV, coarser grids, larger cores for a host's late metals, and plane waves that fade out around 390 eV. r²SCAN's energies are single points at those structures, on a 6×6×5 mesh (interpolated from a coarser one) with that cutoff at 390 eV and a search for lower electronic and magnetic states, and are extrapolated from a smearing of 0.1 eV to none. PBEsol, RPBE and optB86b-vdW gave single points on the coarse mesh, with spin only where r²SCAN has moments and with those structures stretched to each one's own lattice, and take r²SCAN's correction for the mesh.", "search": "The potential found 18 forms and tried 91 paths between them. r²SCAN then made 21 relaxations, screened the saddles that could matter by single points, and made 11 climbing-image elastic bands, from bent starts. No saddle's vibrations were calculated. The search lets the guest push out a host atom that stays near, but adds no other defect to the ideal crystal. This is diffusion through the perfect lattice, while in a real film grain boundaries are often much faster.", "definitions": "The migration barrier is the highest saddle of the lowest path found on which the guest can travel without end, over the defect's lowest form. The highest saddle over the guest's own element is the solution energy plus the barrier. The guest comes from hexagonal close-packed Mg. A relaxation volume is by how much the defect would swell the crystal at a fixed shape (which the bulk modulus also assumes), and directions are on the conventional cell's three axes.", "known_errors": "Interstitials' barriers in compounds haven't been checked against measurements. In tests, a final mesh 1.6 times as dense moved 9 barriers by 0.01 eV on average (0.4% of their size, and 0.03 eV at most), and 21 vacancies' formation energies by 0.03 eV on average (1.4% of their size, and 0.13 eV at most). Cells of twice the size moved 14 barriers by 0.09 eV on average (3.0% of their size, and 0.39 eV at most), and 12 vacancies' formation energies by 0.07 eV on average (2.3% of their size, and 0.29 eV at most). VASP in our DFT code's place moved 7 barriers by 0.01 eV on average (0.3% of their size, and 0.02 eV at most), and 4 vacancies' formation energies by 0.01 eV on average (0.3% of their size, and 0.02 eV at most). The search can miss a lower path or form. Of 53 routes that a test searched again, twice as hard and with other potentials, 4 ended with a saddle or a resting form over 0.1 eV lower, and 2 with one that much higher, by up to 23% of the barrier. ", "host": {"name": "TiSi", "structure": "FeB type", "space_group": "Pnma (62)", "r²SCAN lattice constants, Å": [6.507, 3.631, 4.99], "r²SCAN bulk modulus, GPa": 155, "supercell": "96 sites, at least 11.91 Å from their images", "formation energy, eV per atom": {"r²SCAN": -0.81, "PBEsol": -0.85, "RPBE": -0.74, "optB86b-vdW": -0.77}, "r²SCAN mean Bader charges, e": {"Ti": 1.26, "Si": -1.26}, "r²SCAN chemical potentials, in eV from the pure elements'": {"Ti-rich": {"Ti": 0.0, "Si": -1.61}, "Si-rich": {"Ti": -1.61, "Si": 0.0}}}, "values": {"migration barrier, eV": {"r²SCAN": 1.69, "PBEsol": 1.64, "RPBE": 1.71, "optB86b-vdW": 1.61}, "solution energy, eV": {"r²SCAN": 5.7, "PBEsol": 5.55, "RPBE": 5.29, "optB86b-vdW": 5.42}, "highest saddle over the guest's own element, eV": {"r²SCAN": 7.39, "PBEsol": 7.19, "RPBE": 7.0, "optB86b-vdW": 7.03}, "directions": "That barrier is for travel along [0 1 0] or any equivalent.", "migration barrier in all three dimensions, eV": {"r²SCAN": 1.71, "PBEsol": 1.7, "RPBE": 1.73, "optB86b-vdW": 1.64}, "with the guest never resting on a host atom's site": {"lowest such form over the lowest of all, eV": {"r²SCAN": 0.24, "PBEsol": 0.23, "RPBE": 0.39, "optB86b-vdW": 0.23}, "migration barrier from that form, eV": {"r²SCAN": 1.44, "PBEsol": 1.41, "RPBE": 1.32, "optB86b-vdW": 1.38}}, "agreement": "r²SCAN, PBEsol, RPBE and optB86b-vdW put the migration barrier from 1.61 to 1.71 eV, a spread of 6% of r²SCAN's value."}, "rates": {"about": "Each is log₁₀ of a rate in s⁻¹, as ν exp(−E/kT) with that functional's energy. ν is 6.5 THz, the frequency in a sine-shaped well of the limiting hop's r²SCAN height, length and mass. That leaves out the entropy and the number of equivalent hops, which can add two or more decades, and an error of 0.1 eV is 0.75 decades at 400 °C.", "one interstitial's passages over the highest saddle": {"100 °C": {"r²SCAN": -10.0, "PBEsol": -9.4, "RPBE": -10.3, "optB86b-vdW": -9.0}, "400 °C": {"r²SCAN": 0.2, "PBEsol": 0.5, "RPBE": -0.0, "optB86b-vdW": 0.7}, "800 °C": {"r²SCAN": 4.9, "PBEsol": 5.1, "RPBE": 4.8, "optB86b-vdW": 5.2}}}, "the lowest form, in r²SCAN": {"form": "The guest is on a site of Si, 0.23 Å from its centre. An atom of Si (2.4 Å from the guest) lies off the sites, 2.34 Å from an atom of Ti.", "guest's nearest atoms' distances, Å": {"Si": [2.37, 2.49, 2.49], "Ti": [2.62, 2.62, 2.73, 2.76, 2.96, 2.96, 2.97]}, "guest's Bader charge, e": 1.44, "guest's Bader volume, Å³": 5.5, "guest's moment, μB": 0.0, "relaxation volume, Å³": 24.9, "atoms around the guest (x y z from it, Å)": "Si 1.32 0.00 1.97; Si 0.78 1.85 -1.47; Si 0.78 -1.85 -1.47; Ti -1.74 -1.96 -0.13; Ti -1.74 1.96 -0.13; Ti -0.62 0.00 -2.66; Ti -0.96 0.00 2.59; Ti 1.75 2.13 1.09; Ti 1.75 -2.13 1.09; Ti 2.62 0.00 -1.40; Si -3.03 0.00 1.00"}, "the highest saddle, in r²SCAN": {"on a hop in which": "the guest moves 2.6 Å", "guest's nearest atoms' distances, Å": {"Ti": [2.2, 2.29, 2.85], "Si": [2.28, 2.35]}, "guest's Bader charge, e": 1.42, "guest's Bader volume, Å³": 5.4, "guest's moment, μB": 0.0, "relaxation volume, Å³": 24.0, "atoms around the guest (x y z from it, Å)": "Ti -1.50 -1.03 -1.25; Si -0.06 -0.82 2.13; Ti 1.68 1.28 0.89; Si 0.56 1.13 -1.99; Ti -1.92 1.01 1.85; Ti 1.34 -2.53 0.67; Ti -0.95 2.82 -0.67; Ti 2.32 -0.73 -1.85; Si -2.83 1.06 -0.76; Si 0.48 -2.56 -1.79; Si -0.10 2.86 1.77; Si 3.20 -0.75 0.73; Si -0.07 -0.77 -3.36"}, "path": {"about": "Energies here are r²SCAN's with the quicker settings, over form A, which is the lowest with the final ones. These hops can be repeated without end, and each round advances the guest by 1.82 Å along [0 1 0] on average.", "forms": {"A": {"energy, eV": 0.0, "form": "The guest is on a site of Si, 0.23 Å from its centre. An atom of Si (2.4 Å from the guest) lies off the sites, 2.34 Å from an atom of Ti."}, "B": {"energy, eV": 0.25, "form": "The guest lies off the sites, 2.02 Å from the nearest."}}, "hops": [{"from": "A", "to": "B", "in which": "an atom of Si moves 2.17 Å and the guest moves 2.09 Å", "top, eV": 0.88}, {"from": "B", "to": "B", "in which": "the guest moves 2.6 Å", "top, eV": 1.69}, {"from": "B", "to": "A", "in which": "an atom of Si moves 2.17 Å and the guest moves 2.09 Å", "top, eV": 0.88}]}, "run_times": ["r²SCAN relaxation of the perfect supercell, in our DFT code (96 atoms): 67 s on 16 vCPUs (AMD EPYC).", "r²SCAN single points at the full cutoff, on the fine mesh with a search for lower electronic states, and on the coarse mesh, in our DFT code, 8 runs (96 to 97 atoms): 22 to 31 s each on one H100.", "single points in PBEsol, RPBE, optB86b-vdW, in our DFT code, 2 runs (96 to 97 atoms): 13 to 63 s each on one H100.", "relaxations of a reference crystal or molecule in each functional, in our DFT code, 8 runs (2 to 8 atoms): 5 to 53 s each on 8 vCPUs (AMD EPYC).", "a search for forms and paths with the learned potential PET-MAD-S 1.6, which only proposes structures, 2 runs (97 atoms): 1,303 to 1,348 s each on 8 vCPUs (AMD EPYC).", "a stretch of the search for the lowest path, which is many r²SCAN relaxations and elastic bands, in our DFT code (97 atoms): 193 s on one H100."]}